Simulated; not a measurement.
{"reaction": "SiH(N(CH3)2)3 + SiH2Cl2 → SiHCl(N(CH3)2)2 + SiH2ClN(CH3)2", "what": "Exchange of ligands in the gas: N(CH3)2 on Si changes places with Cl on the Si of SiH2Cl2.", "about": "One reaction of two uncharged molecules in the gas. The first is a precursor for atomic layer or chemical vapour deposition, a fragment of one or the product of its earlier exchanges, and the other a co-reactant, etchant, by-product or radical that it may meet. Such reactions run where doses overlap, and are only analogues of those on a surface. The reaction was listed by rule, so the same pair may react faster in another way, and its molecules may never have been made. Each is taken as a monomer, though some, such as BH3 and many of Al's, dimerise. Formulas show which atoms are joined, and no multiple bonds.", "method": {"program": "PySCF 2.15.1, in Gaussian basis sets with density fitting. Elements beyond Kr have scalar-relativistic core potentials, and lighter ones no relativity.", "search": "The learned potential OrbMol-v2 searched each molecule's shapes, conformers and spins. It sought the path from random guesses with the bonds half made, and by drawing the free molecules together, and followed each saddle down on both sides. Isomers of one complex are taken to interconvert freely.", "structures": "The lowest few forms of each molecule and the lowest path's saddles were relaxed in ωB97X-D3(BJ), in def2-TZVP with def2-SVP on C and H. So were that path's intermediates, and the reactants' complex and the deepest one where the potential binds them by over 34 kJ/mol, in one whole spin. That functional also gave the harmonic vibrations (by finite differences), the dipoles, the Mayer bond orders and the Hirshfeld charges, whose free atoms are spherical, spin-restricted Hartree–Fock ones.", "energies": "Single points on those structures in def2-TZVPD, with no counterpoise correction. ωB97M-V is the main method, and each molecule has the spin that is lowest in it. Open shells are unrestricted, and so is a singlet saddle, pair's complex or molecule with a partly filled d shell, where ωB97X-D3(BJ) finds that lower. Those states were tested for stability only in that functional, from which the others start. The d⁰ molecules of Cr, Ru and Os were tested too, unless a doubt says otherwise, but are taken as open shells only where all four functionals prefer that by 8 kJ/mol or more, since exact exchange favours it. Other singlet molecules are restricted and untested. r²SCAN has no exact exchange, and usually puts barriers too low. Spin–orbit coupling is left out, but for the levels of free O, OH and halogen atoms, which are from separate first-order PBE0 runs in our DFT code.", "thermal_terms": "Ideal gases at 1 bar, of rigid rotors with unscaled harmonic vibrations, each in one conformer. The entropy of modes under about 100 cm⁻¹ is damped by Grimme's formula. All the methods share these terms.", "rates": "Transition-state theory from the free reactants over each saddle, with Eckart's tunnelling. That is in series with their meeting, as hard spheres 5 Å across, and with the products' parting, by detailed balance with such a meeting (or for a single product, with its falling apart at kT/h). They're forward rates, in the limit of high pressure, with any complex in a steady state. An error of 10 kJ/mol changes one eightfold at 300 °C. The shared entropies' error can be tenfold too, and isn't in the spread."}, "known_errors": ["Against measurements on small molecules, ωB97M-V missed three of our five marks. Its reaction enthalpies are off by 7 kJ/mol on average (8%) in 27 cases with no transition metal, which passed, and by 20 (24%) in 14 with one, which missed. Its 16 rates of abstraction are off threefold on average, which passed. Its 12 other rates are off twentyfold, and their changes between like cases by 106%, which missed. The worst are its only two of transition metals: Ti(NMe2)4 with NH3 is ten million times too slow, for no known reason, and Fe(CO)4 with H2, which changes spin, 20,000 times too fast. Its 20 activation energies are off by 7 kJ/mol (42%), which missed. In that order CCSD(T), which lacks that Ti case, is off by 6%, 16%, elevenfold, eightfold and 21%. Four more cases have no calculated rate. Nearly all the rates are of silanes and germanes, and none is of Mo, W, Ru, Rh or Ir, nor of an exchange between centres, a silylation, an addition to an oxo or a transfer of O.", "In 47 random cases with a rate, most of them small, a separate search from other random starts gave one over ten times higher in 1 (2%), by 300,000 times, and over ten times lower in 2.", "DFT refines only the potential's lowest saddle for a stage, unless that fails. "], "molecules": {"SiH(N(CH3)2)3": {"spin": "singlet", "reacting_bonds": ["Si–N 1.72 Å, order 1.14"], "charges_e": ["Si +0.41"], "dipole_D": 1.03, "symmetry_number": 3}, "SiH2Cl2": {"spin": "singlet", "reacting_bonds": ["Si–Cl 2.04 Å, order 1.18"], "charges_e": ["Si +0.35"], "dipole_D": 1.23, "symmetry_number": 2}, "SiHCl(N(CH3)2)2": {"spin": "singlet", "reacting_bonds": ["Si–Cl 2.08 Å, order 1.10"], "charges_e": ["Si +0.40"], "dipole_D": 2.28, "symmetry_number": 1}, "SiH2ClN(CH3)2": {"spin": "singlet", "reacting_bonds": ["Si–N 1.70 Å, order 1.21"], "charges_e": ["Si +0.36"], "dipole_D": 2.21, "symmetry_number": 1}}, "reaction_enthalpy_at_298_K_kJ_mol": {"ωB97M-V": -20.7, "PW6B95-D3(BJ)": -23.7, "PBE0-D3(BJ)": -22.8, "r²SCAN-D4": -21.9, "range": "3.0 kJ/mol, 13% of their mean size", "signs": "agree"}, "of_which_zero_point_kJ_mol": 2.5, "reaction_entropy_at_298_K_J_mol_K": 19.4, "ωB97M-V_reaction_free_energy_at_1_bar_kJ_mol": {"100 °C": -27.8, "200 °C": -29.5, "300 °C": -31.1, "400 °C": -32.7}, "paths": [{"whole_spin": "singlet", "tries": 232, "path": "The lowest found. A lower one may exist.", "stages": [{"saddle_between": "the reactants' complex and the products' complex, by descents on the potential, whose saddle is like this one", "imaginary_mode_cm-1": "61i", "enthalpy_over_the_free_reactants_at_298_K_kJ_mol": {"ωB97M-V": 36.5, "PW6B95-D3(BJ)": 33.4, "PBE0-D3(BJ)": 34.5, "r²SCAN-D4": 40.8, "range": "7.4 kJ/mol, 20% of their mean size", "signs": "agree"}, "of_which_zero_point_kJ_mol": 11.7, "entropy_at_298_K_J_mol_K": -200.9, "parting": ["Si–N 2.14 Å, order 0.51", "Si–Cl 2.68 Å, order 0.27"], "forming": ["Si–Cl 2.25 Å, order 0.78", "Si–N 1.80 Å, order 0.86"], "charge_on_the_first_reactants_atoms_e": 0.08, "structure_Å": "C 0.00 0.00 0.00; H -0.34 -0.32 -1.00; H -0.08 1.10 0.07; H 1.05 -0.30 0.13; N -0.84 -0.66 1.02; C -2.26 -0.31 0.82; H -2.60 -0.76 -0.13; H -2.86 -0.73 1.63; H -2.40 0.77 0.78; Si -0.67 -2.76 0.63; H -1.52 -2.32 -0.52; N 0.31 -3.76 -0.39; C 0.24 -3.69 -1.84; H -0.04 -4.66 -2.28; H 1.22 -3.40 -2.28; H -0.51 -2.95 -2.16; C 1.29 -4.73 0.05; H 1.15 -5.68 -0.49; H 2.33 -4.39 -0.14; H 1.19 -4.94 1.12; N -1.84 -3.42 1.71; C -1.65 -4.00 3.02; H -2.45 -3.67 3.71; H -1.68 -5.11 2.99; H -0.69 -3.70 3.46; C -3.13 -3.79 1.16; H -3.95 -3.41 1.80; H -3.27 -3.38 0.15; H -3.25 -4.89 1.09; Cl 1.01 -2.50 2.09; Si -0.30 -0.24 2.68; H 1.12 0.14 2.77; H -0.91 -1.11 3.68; Cl -1.20 1.62 3.06"}]}], "rates": {"°C": [100, 200, 300, 400], "log10_rate_constant_cm3_per_molecule_and_s": {"ωB97M-V": [-22.1, -20.8, -20.0, -19.4], "PW6B95-D3(BJ)": [-21.6, -20.5, -19.7, -19.1], "PBE0-D3(BJ)": [-21.8, -20.6, -19.8, -19.2], "r²SCAN-D4": [-22.7, -21.3, -20.4, -19.7], "range": [1.1, 0.8, 0.7, 0.6]}, "ωB97M-V_log10_chance_per_collision": [-12.5, -11.3, -10.5, -9.9], "ωB97M-V_limited_at_300_°C_by": "a saddle", "ωB97M-V_tunnelling_factor_at_the_highest_saddle": [1.0, 1.0, 1.0, 1.0]}, "doubts": ["Some of these results are doubtful; see the notes after them."], "notes_on_the_results": {"doubts": ["On the potential the singlet saddle's descent towards the reactants stops in a strained form, about 22 kJ/mol over them. The way between the two wasn't sought, so the barrier may be higher."]}, "run_times": ["search over shapes, conformers and spins, with the learned potential OrbMol-v2 (29 atoms): 83 s on 16 vCPUs (AMD EPYC).", "ωB97X-D3(BJ) relaxations and vibrations, and single points in four functionals, in PySCF (29 atoms): 1,733 s on 16 vCPUs (AMD EPYC).", "search over shapes, conformers and spins, with the learned potential OrbMol-v2, 3 runs (5 to 21 atoms): 13 to 71 s each on 4 vCPUs (AMD EPYC, Intel Xeon).", "ωB97X-D3(BJ) relaxations and vibrations, and single points in four functionals, in PySCF (5 atoms): 66 s on 4 vCPUs (AMD EPYC).", "ωB97X-D3(BJ) relaxations and vibrations, and single points in four functionals, in PySCF, 2 runs (13 to 21 atoms): 227 to 2,112 s each on 8 vCPUs (AMD EPYC, Intel Xeon).", "search for a reaction's path, with the learned potential OrbMol-v2, 2 runs (34 atoms): 1,662 to 2,549 s each on 16 vCPUs (AMD EPYC, Intel Xeon).", "ωB97X-D3(BJ) saddle search and vibrations, and single points in four functionals, in PySCF (34 atoms): 9,161 s on 16 vCPUs (AMD EPYC)."]}